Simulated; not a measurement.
{"formula": "La6Au2Al", "space_group": "Immm", "property": "plasma frequency and Fermi velocity", "method": {"name": "r²SCAN", "program": "The DFT code and BoltzTraP2 26.3.1", "known_error": "In our tests on 28 metals, its plasma frequencies missed the measured ones by 13% in the median and were mostly too high, most of all in the magnets Fe and FeSn, at 1.7 and 2.6 times the measured."}, "notes": ["BoltzTraP2 interpolated the bands from 3187 irreducible k-points. The sums over the Fermi surface are at 300 K, without spin–orbit coupling. The plasma frequency is Drude's, unscreened. All electrons are taken to have one mean free path λ, which isn't calculated. Correlations that make electrons heavier are left out."], "caution": "The crystal's structure or ground state is in some doubt; see the notes after the results.", "structure": {"cell": {"a": 10.574, "b": 10.026, "c": 10.788}, "sites": [["La", "8l", 0, 0.2004, 0.1574], ["La", "8m", 0.3135, 0, 0.2499], ["La", "8n", 0.3347, 0.2803, 0], ["Au", "4e", 0.1846, 0, 0], ["Au", "4i", 0, 0, 0.3623], ["Al", "2b", 0, 0.5, 0.5], ["Al", "2d", 0.5, 0, 0.5]], "relaxed_in": "r²SCAN", "starting_structure": "a guess, made by putting other elements into a known structure and scaling its cell"}, "values": {"plasma_frequency_eV": 1.88, "rms_fermi_velocity_1e5_m_per_s": 1.96, "resistivity_times_mean_free_path_1e-16_ohm_m2": 29.6, "lowest_plasma_frequency_eV": 1.78, "highest_plasma_frequency_eV": 1.99, "resistivity_times_mean_free_path_along_best_axis_1e-16_ohm_m2": 26.7, "resistivity_times_mean_free_path_along_worst_axis_1e-16_ohm_m2": 32.6}, "ground_state": {"method": "r²SCAN", "program": "dft", "energy_above_hull_meV_per_atom": 66, "magnetic_order": "none"}, "notes_on_the_results": {"notes": ["The plasma frequency is 1.99 eV along b, 1.86 along a and 1.78 along c, with a root mean square of 1.88. On their own k-mesh, these sums have 1.11 states per eV and atom at the Fermi level.", "The resistivity times λ is 26.7 × 10⁻¹⁶ Ω m² along b, 30.1 along a and 32.6 along c, with a harmonic mean of 29.6.", "The remaining notes are on the crystal's structure and ground state.", "The crystal's relaxation moved far from the starting structure."]}, "run_times": {"this_property": ["r²SCAN single point with band energies, 13 runs (18 atoms, 96 k-points): from 13 s (bands at 27 k-points) to 8.5 min (bands at 1,062 k-points) on 16 vCPUs, summing to 29 min.", "BoltzTraP2, band interpolation and Boltzmann transport, 5 runs (18 atoms): from 3 s (12 bands, 27 irreducible k-points) to 10 s (13 bands, 1,166 irreducible k-points) on 4 vCPUs (Intel Xeon), summing to 23 s.", "BoltzTraP2, band interpolation and Boltzmann transport (18 atoms, 13 bands, 3,187 irreducible k-points): 37 s on 32 vCPUs (Intel Xeon).", "Together these used 8.0 vCPU-hours."]}}